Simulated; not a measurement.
{"material": "P6₃/mmc Tl(0001) on Pmn2₁ Te₂SO₇(110)", "family": "metals on semiconductors and insulators", "design": {"substrate": "Te2SO7", "film": "Tl", "fit": 1}, "method": "One abrupt interface between two stoichiometric slabs in vacuum, at 0 K, with the film strained to the substrate. Indices are on the axes of each space group's standard setting. Each crystal was relaxed beforehand in r²SCAN+rVV10 in VASP. The learned potential PET-MAD ranked its faces and endings, and with D3 chose the arrangement, and but for magnetic metals and some other magnets set the film's thinning and inner displacements and each slab's far face, which DFT holds as they are. r²SCAN+rVV10 in our DFT code (PAW, 480 eV, dipole correction) relaxed up to 6 Å on each side of the interface, and the same atoms of each slab alone, for up to three pairs of endings. The values are those of the pair with the highest work of separation less the cost of its two cuts, which is the potential's less what the bare slabs gain in DFT. Band edges are those of the unstrained bulk crystals in HSE06, plus any spin–orbit shift from r²SCAN in VASP, lined up by the atoms' potentials in each slab's middle, and followed to the interface along any field there.", "check_against_measurements": {"summary": "The barriers were compared with published measurements on 249 pairs, whatever face was measured and with a pair's two barriers related by its measured gap, and were 0.45 eV off for electrons and 0.53 for holes (root mean square), with the largest misses on wide gaps. Their differences between two substrates under one metal beat predicting none, though for electrons only narrowly without the gaps of over 5 eV, but those between two metals on one substrate didn't: they were 0.44 eV off against 0.38, though 70% of those measured at 0.2 eV or more had the right sign. The works were compared with those of 62 pairs, mostly from liquid drops on ceramics or glass and then raised by 28% (the median by which the solid metals' calculated surface energies exceed their liquids' measured surface tensions), and were 0.76 J/m² too high on average, most of all on nitrides, SiC and diamond, and their differences were worse than predicting none (1.04 against 0.54 J/m²). The dipole is unchecked. Where two metals' barriers were calculated to differ by 0.65 eV or more, the measured difference was typically a third of that, so a ranking of metals is the calculation's, and may not hold in real contacts. The 25 electron barriers that were calculated at 0.6 eV or less, with 1.5 eV or more for holes, were 0.5 eV too low on average. About a fifth of the library was added after this comparison: most of its magnets, ordered alloys and semimetals, every crystal of over 24 atoms, and those with Pr, Nd or a noble gas. Eleven electron barriers with those metals, seven of them Cr's, were then 0.77 eV off, or 0.43 without Cr on BN, which was 2.2 eV too low. Three more were stopped unfinished.", "properties": {"electron barrier": {"bar": "missed, with an error in a change of substrate of 0.63 eV, against a bar of 0.40 and 1.31 for predicting no change", "least_change_taken_as_resolved": "0.65 eV"}, "hole barrier": {"bar": "missed, with an error in a change of substrate of 0.80 eV, against a bar of 0.40 and 1.71 for predicting no change", "least_change_taken_as_resolved": "0.8 eV"}}, "failed": {"a barrier's change between two metals on one substrate": "an error of 0.44 eV, against a bar of 0.40 and 0.38 for predicting no change", "work of separation": "an error in a change of 1.04 J/m², against a bar of 0.45 and 0.54 for predicting no change"}}, "known_limit": "Against measurements of liquid metals on crystals with a gap, this method's works of separation did worse than predicting no change. They are those of ideal, clean faces, and can be many times the measured ones, above all on diamond, SiC and nitrides.", "warnings": ["Nothing tests how far the two crystals would react in time, or whether this interface could be grown. Other faces, endings or oxygen contents can give very different values."], "caution": "Some of these results are doubtful; see the notes after them.", "substrate": {"formula": "Te2SO7", "space_group": "Pmn2_1", "lattice_lengths_A": [8.824, 6.931, 4.598], "face": "(110)", "cells_in_the_ending": 1, "outer_planes_before_relaxing": "O₂, O at 0.5 Å, TeS at 1.0 Å, TeO₂ at 1.6 Å", "on_the_relaxed_bare_face": "each element's outermost atom lies at a depth of 0.0 Å for O, 0.9 Å for Te and 1.3 Å for S", "hse06_gap_eV": 4.83, "r2scan_rvv10_gap_without_spin_orbit_coupling_eV": 4.11, "spin_orbit_coupling_included": true, "bare_ionisation_energy_eV": 8.3, "bare_electron_affinity_eV": 3.48}, "film": {"formula": "Tl", "space_group": "P6_3/mmc", "lattice_lengths_A": [3.499, 3.499, 5.533], "face": "(0001)", "cells_in_the_ending": 1, "outer_planes_before_relaxing": "Tl, Tl at 2.8 Å", "note": "The lattice lengths are the unstrained crystal's, and the bare levels the strained film's.", "bare_work_function_eV": 3.71}, "fit": "10 cells of Tl(0001) on 2 of Te₂SO₇(110), with [5-4-10] along [001], in 103.2 Å² and 210 atoms; the film is strained by +1.6% and −4.2% in the plane and +1.7% along its normal", "values": {"electron_barrier_eV": 2.06, "hole_barrier_eV": 2.76, "work_of_separation_J_per_m2": 0.61, "shortest_distance_across_A": 2.47, "interface_dipole_eV": -1.83}, "standard_errors": {}, "definitions": {"electron_barrier_eV": "The substrate's conduction edge less the Fermi level.", "hole_barrier_eV": "The Fermi level less the substrate's valence edge.", "work_of_separation_J_per_m2": "The energy to part the interface into two relaxed slabs, with the film still strained.", "shortest_distance_across_A": "The shortest distance between an atom of the substrate and one of the film.", "interface_dipole_eV": "How far joining raises the film's levels against the substrate's, from where a common vacuum level puts them."}, "search": ["the learned potential PET-MAD, with D3's dispersion, relaxed 32 placings, and has a work of separation of 0.68 J/m² for this one", "Te₂SO₇ ends, before relaxing and in one cell of its face, in O₂, O at 0.5 Å, TeS at 1.0 Å, TeO₂ at 1.6 Å", "Tl ends, before relaxing and in one cell of its face, in Tl, Tl at 2.8 Å"], "other_endings": [], "bonding": "shortest distance across 2.47 Å (Tl–O, the film's atom first); contacts within 1.17 times their covalent radii and 0.7 Å of both atoms' shortest: Tl–Te 1.9 per nm² at 3.01–3.08 Å", "structure": {"cell_A": [[-9.196, 0.0, 0.0], [-4.598, -11.221, 0.0], [0.0, 0.0, 48.0]], "symbols": "O O O Te S O Te O O O O O O Te O S Te O O O O O O Te S O Te O O O O O O Te O S Te O O O O O O Te S O Te O O O O O O Te O S Te O O O O O O Te S O Te O O O O O O Te O S Te O O O O O O Te S O Te O O O O O O Te O S Te O O O O O O Te S O Te O O O O O O Te O S Te O O O O O O Te S O Te O O O O O O Te O S Te O O O O O O Te S O Te O O O O O O Te O S Te O O O Tl Tl Tl Tl Tl Tl Tl Tl Tl Tl Tl Tl Tl Tl Tl Tl Tl Tl Tl Tl Tl Tl Tl Tl Tl Tl Tl Tl Tl Tl Tl Tl Tl Tl Tl Tl Tl Tl Tl Tl Tl Tl Tl Tl Tl Tl Tl Tl Tl Tl", "substrate_atoms": 160, "positions_from_the_learned_potential_A": [[-8.91, -9.98, 6.93], [-7.28, -7.36, 6.56], [-5.78, -0.67, 7.2], [-4.24, -7.47, 7.43], [-4.95, -10.87, 7.88], [-8.71, -5.57, 8.06], [-6.99, -2.29, 8.3], [-5.32, -3.22, 8.26], [-8.53, -0.36, 8.71], [-5.81, -10.05, 8.8], [-8.15, -8.13, 9.32], [-6.2, -6.71, 9.44], [-7.61, -3.67, 9.59], [-4.69, -4.6, 9.59], [-6.43, -1.37, 9.89], [-7.28, -7.26, 10.24], [-6.92, -10.83, 10.57], [-8.12, -6.18, 10.81], [-5.2, -10.78, 11.39], [-6.83, -8.14, 11.31], [-9.06, -3.22, 12.19], [-7.49, -0.61, 12.26], [-5.79, -5.15, 12.68], [-4.62, -0.53, 13.06], [-4.96, -4.06, 13.27], [-8.78, -9.99, 13.67], [-6.91, -6.75, 13.83], [-5.19, -7.55, 13.95], [-8.47, -4.68, 14.05], [-5.79, -3.23, 14.19], [-8.09, -1.28, 14.89], [-6.17, -11.05, 15.02], [-7.49, -8.18, 15.12], [-4.62, -8.97, 15.24], [-6.48, -5.74, 15.4], [-7.26, -0.44, 15.8], [-6.91, -3.97, 16.02], [-8.09, -10.58, 16.4], [-5.19, -3.9, 16.82], [-6.76, -1.29, 16.88], [-9.06, -7.5, 17.64], [-7.49, -4.89, 17.71], [-5.79, -9.43, 18.13], [-4.62, -4.82, 18.51], [-4.96, -8.34, 18.72], [-8.78, -3.05, 19.12], [-6.91, -11.03, 19.28], [-5.19, -0.61, 19.4], [-8.47, -8.96, 19.5], [-5.79, -7.51, 19.64], [-8.09, -5.56, 20.34], [-6.17, -4.11, 20.47], [-7.49, -1.24, 20.57], [-4.62, -2.03, 20.69], [-6.48, -10.02, 20.85], [-7.26, -4.72, 21.25], [-6.91, -8.25, 21.47], [-8.09, -3.64, 21.85], [-5.19, -8.18, 22.27], [-6.76, -5.57, 22.33], [-9.17, -0.49, 22.92], [-7.47, -9.23, 23.18], [-5.7, -2.44, 23.93], [-4.64, -9.07, 23.97], [-4.81, -1.44, 24.64], [-8.69, -7.39, 24.6], [-6.99, -3.96, 24.77], [-5.28, -4.81, 24.96], [-8.46, -1.91, 24.77], [-5.63, -0.59, 25.53], [-8.12, -9.83, 25.88], [-6.21, -8.35, 26.04], [-7.6, -5.45, 26.07], [-4.7, -6.24, 26.18], [-6.8, -3.02, 26.47], [-7.31, -8.98, 26.78], [-7.46, -1.24, 26.91], [-8.17, -7.9, 27.37], [-6.57, -1.43, 28.57], [-6.81, -9.8, 27.89], [-4.31, -9.98, 6.93], [-11.88, -7.36, 6.56], [-1.18, -0.67, 7.2], [-8.84, -7.47, 7.43], [-9.54, -10.87, 7.88], [-4.12, -5.57, 8.06], [-2.39, -2.29, 8.3], [-9.92, -3.22, 8.26], [-3.94, -0.36, 8.71], [-10.41, -10.05, 8.8], [-3.56, -8.13, 9.32], [-10.8, -6.71, 9.44], [-3.02, -3.67, 9.59], [-9.29, -4.6, 9.59], [-1.83, -1.37, 9.89], [-11.87, -7.26, 10.24], [-11.52, -10.83, 10.57], [-3.52, -6.18, 10.81], [-9.8, -10.78, 11.39], [-11.42, -8.14, 11.31], [-4.46, -3.22, 12.19], [-2.9, -0.61, 12.26], [-10.39, -5.15, 12.68], [-9.21, -0.53, 13.06], [-9.56, -4.06, 13.27], [-4.18, -9.99, 13.67], [-11.51, -6.75, 13.83], [-9.79, -7.55, 13.95], [-3.88, -4.68, 14.05], [-10.39, -3.23, 14.19], [-3.5, -1.28, 14.89], [-10.77, -11.05, 15.02], [-12.09, -8.18, 15.12], [-9.21, -8.97, 15.24], [-11.08, -5.74, 15.4], [-2.66, -0.44, 15.8], [-2.32, -3.97, 16.02], [-12.69, -10.58, 16.4], [-9.79, -3.9, 16.82], [-2.16, -1.29, 16.88], [-4.46, -7.5, 17.64], [-2.9, -4.89, 17.71], [-10.39, -9.43, 18.13], [-9.21, -4.82, 18.51], [-9.56, -8.34, 18.72], [-4.18, -3.05, 19.12], [-11.51, -11.03, 19.28], [-0.6, -0.61, 19.4], [-3.88, -8.96, 19.5], [-10.39, -7.51, 19.64], [-3.5, -5.56, 20.34], [-10.77, -4.11, 20.47], [-2.9, -1.24, 20.57], [-9.21, -2.03, 20.69], [-11.08, -10.02, 20.85], [-2.66, -4.72, 21.25], [-11.51, -8.25, 21.47], [-3.5, -3.64, 21.85], [-9.79, -8.18, 22.27], [-11.36, -5.57, 22.33], [-4.19, -0.64, 23.6], [-12.09, -9.15, 23.22], [-1.29, -2.4, 23.58], [-9.2, -9.16, 23.95], [-9.63, -1.26, 24.08], [-4.21, -7.26, 24.63], [-2.33, -3.99, 24.74], [-9.91, -5.07, 24.63], [-3.84, -2.2, 25.48], [-1.14, -0.41, 25.02], [-12.74, -9.74, 25.92], [-10.84, -8.27, 25.87], [-3.02, -5.34, 26.2], [-9.3, -6.3, 26.05], [-1.45, -3.26, 26.28], [-11.84, -8.9, 26.75], [-1.84, -1.72, 27.5], [-3.45, -7.82, 27.42], [-9.1, -1.94, 27.93], [-11.22, -9.72, 27.79], [-10.71, -4.13, 41.44], [-9.32, -2.46, 38.6], [-10.73, -4.15, 35.77], [-9.31, -2.53, 32.95], [-1.91, -4.36, 29.25], [-7.95, -6.38, 41.44], [-6.57, -4.7, 38.6], [-7.97, -6.39, 35.77], [-6.53, -4.78, 32.98], [-8.02, -6.67, 29.9], [-4.74, -5.25, 41.44], [-3.35, -3.58, 38.6], [-4.75, -5.27, 35.77], [-3.27, -3.67, 32.77], [-5.02, -5.32, 30.07], [-8.41, -9.74, 41.44], [-7.03, -8.07, 38.6], [-8.43, -9.76, 35.77], [-7.01, -8.15, 32.85], [-8.57, -9.97, 30.07], [-5.2, -8.62, 41.44], [-3.81, -6.95, 38.6], [-5.21, -8.64, 35.77], [-3.79, -6.96, 32.9], [-5.19, -8.68, 29.8], [-11.17, -7.5, 41.44], [-9.78, -5.83, 38.6], [-11.19, -7.52, 35.77], [-9.73, -5.83, 32.9], [-11.19, -7.54, 30.04], [-1.06, -0.77, 41.44], [-4.27, -10.31, 38.6], [-1.07, -0.78, 35.77], [-4.33, -10.28, 33.12], [-1.17, -0.68, 30.52], [-11.63, -10.86, 41.44], [-10.24, -9.19, 38.6], [-11.65, -10.88, 35.77], [-10.26, -9.17, 33.04], [-11.78, -10.87, 30.29], [-7.49, -3.01, 41.44], [-6.11, -1.34, 38.6], [-7.51, -3.03, 35.77], [-6.12, -1.46, 32.88], [-7.91, -3.28, 29.92], [-4.28, -1.89, 41.44], [-2.89, -0.22, 38.6], [-4.29, -1.91, 35.77], [-3.05, -0.3, 33.09], [-4.45, -2.02, 29.79]], "relaxed_positions_A": [[-8.91, -9.98, 6.93], [-7.28, -7.36, 6.56], [-5.78, -0.67, 7.2], [-4.24, -7.47, 7.43], [-4.95, -10.87, 7.88], [-8.71, -5.57, 8.06], [-6.99, -2.29, 8.3], [-5.32, -3.22, 8.26], [-8.53, -0.36, 8.71], [-5.81, -10.05, 8.8], [-8.15, -8.13, 9.32], [-6.2, -6.71, 9.44], [-7.61, -3.67, 9.59], [-4.69, -4.6, 9.59], [-6.43, -1.37, 9.89], [-7.28, -7.26, 10.24], [-6.92, -10.83, 10.57], [-8.12, -6.18, 10.81], [-5.2, -10.78, 11.39], [-6.83, -8.14, 11.31], [-9.06, -3.22, 12.19], [-7.49, -0.61, 12.26], [-5.79, -5.15, 12.68], [-4.62, -0.53, 13.06], [-4.96, -4.06, 13.27], [-8.78, -9.99, 13.67], [-6.91, -6.75, 13.83], [-5.19, -7.55, 13.95], [-8.47, -4.68, 14.05], [-5.79, -3.23, 14.19], [-8.09, -1.28, 14.89], [-6.17, -11.05, 15.02], [-7.49, -8.18, 15.12], [-4.62, -8.97, 15.24], [-6.48, -5.74, 15.4], [-7.26, -0.44, 15.8], [-6.91, -3.97, 16.02], [-8.09, -10.58, 16.4], [-5.19, -3.9, 16.82], [-6.76, -1.29, 16.88], [-9.06, -7.5, 17.64], [-7.49, -4.89, 17.71], [-5.79, -9.43, 18.13], [-4.62, -4.82, 18.51], [-4.96, -8.34, 18.72], [-8.78, -3.05, 19.12], [-6.91, -11.03, 19.28], [-5.19, -0.61, 19.4], [-8.47, -8.96, 19.5], [-5.79, -7.51, 19.64], [-8.09, -5.56, 20.34], [-6.17, -4.11, 20.47], [-7.49, -1.24, 20.57], [-4.62, -2.03, 20.69], [-6.48, -10.02, 20.85], [-7.26, -4.72, 21.25], [-6.91, -8.25, 21.47], [-8.09, -3.64, 21.85], [-5.19, -8.18, 22.27], [-6.76, -5.57, 22.33], [-9.21, -0.44, 22.94], [-7.48, -9.19, 23.17], [-5.7, -2.44, 23.77], [-4.63, -9.05, 23.97], [-4.81, -1.39, 24.45], [-8.71, -7.33, 24.54], [-6.95, -3.92, 24.7], [-5.24, -4.8, 24.88], [-8.42, -1.9, 24.73], [-5.64, -0.52, 25.3], [-8.09, -9.77, 25.86], [-6.22, -8.25, 25.89], [-7.57, -5.4, 26.02], [-4.67, -6.2, 26.1], [-6.68, -2.98, 26.36], [-7.25, -8.9, 26.72], [-7.44, -1.26, 26.88], [-8.1, -7.83, 27.34], [-6.49, -1.45, 28.51], [-6.66, -9.67, 27.82], [-4.31, -9.98, 6.93], [-11.88, -7.36, 6.56], [-1.18, -0.67, 7.2], [-8.84, -7.47, 7.43], [-9.54, -10.87, 7.88], [-4.12, -5.57, 8.06], [-2.39, -2.29, 8.3], [-9.92, -3.22, 8.26], [-3.94, -0.36, 8.71], [-10.41, -10.05, 8.8], [-3.56, -8.13, 9.32], [-10.8, -6.71, 9.44], [-3.02, -3.67, 9.59], [-9.29, -4.6, 9.59], [-1.83, -1.37, 9.89], [-11.87, -7.26, 10.24], [-11.52, -10.83, 10.57], [-3.52, -6.18, 10.81], [-9.8, -10.78, 11.39], [-11.42, -8.14, 11.31], [-4.46, -3.22, 12.19], [-2.9, -0.61, 12.26], [-10.39, -5.15, 12.68], [-9.21, -0.53, 13.06], [-9.56, -4.06, 13.27], [-4.18, -9.99, 13.67], [-11.51, -6.75, 13.83], [-9.79, -7.55, 13.95], [-3.88, -4.68, 14.05], [-10.39, -3.23, 14.19], [-3.5, -1.28, 14.89], [-10.77, -11.05, 15.02], [-12.09, -8.18, 15.12], [-9.21, -8.97, 15.24], [-11.08, -5.74, 15.4], [-2.66, -0.44, 15.8], [-2.32, -3.97, 16.02], [-12.69, -10.58, 16.4], [-9.79, -3.9, 16.82], [-2.16, -1.29, 16.88], [-4.46, -7.5, 17.64], [-2.9, -4.89, 17.71], [-10.39, -9.43, 18.13], [-9.21, -4.82, 18.51], [-9.56, -8.34, 18.72], [-4.18, -3.05, 19.12], [-11.51, -11.03, 19.28], [-0.6, -0.61, 19.4], [-3.88, -8.96, 19.5], [-10.39, -7.51, 19.64], [-3.5, -5.56, 20.34], [-10.77, -4.11, 20.47], [-2.9, -1.24, 20.57], [-9.21, -2.03, 20.69], [-11.08, -10.02, 20.85], [-2.66, -4.72, 21.25], [-11.51, -8.25, 21.47], [-3.5, -3.64, 21.85], [-9.79, -8.18, 22.27], [-11.36, -5.57, 22.33], [-4.2, -0.63, 23.36], [-12.09, -9.14, 23.19], [-1.3, -2.36, 23.58], [-9.2, -9.12, 23.97], [-9.62, -1.24, 24.11], [-4.17, -7.24, 24.57], [-2.32, -3.9, 24.78], [-9.88, -4.98, 24.61], [-3.83, -2.09, 25.3], [-1.09, -0.44, 25.12], [-12.71, -9.72, 25.87], [-10.83, -8.22, 25.84], [-2.99, -5.34, 26.16], [-9.27, -6.21, 25.99], [-1.49, -3.21, 26.32], [-11.82, -8.88, 26.71], [-1.83, -1.77, 27.78], [-3.45, -7.82, 27.39], [-8.96, -2.07, 27.83], [-11.19, -9.7, 27.74], [-10.64, -4.4, 41.26], [-9.25, -2.72, 38.42], [-10.65, -4.41, 35.59], [-9.25, -2.83, 32.76], [-1.75, -4.45, 29.28], [-7.88, -6.64, 41.26], [-6.49, -4.97, 38.42], [-7.9, -6.66, 35.59], [-6.45, -5.17, 32.85], [-7.87, -6.68, 29.97], [-4.66, -5.52, 41.26], [-3.28, -3.85, 38.42], [-4.68, -5.54, 35.59], [-3.17, -4.0, 32.65], [-4.87, -5.23, 29.99], [-8.34, -10.01, 41.26], [-6.95, -8.33, 38.42], [-8.36, -10.02, 35.59], [-6.92, -8.6, 32.73], [-8.39, -10.0, 29.9], [-5.12, -8.88, 41.26], [-3.73, -7.21, 38.42], [-5.14, -8.9, 35.59], [-3.64, -7.22, 32.76], [-5.05, -8.54, 29.84], [-11.1, -7.76, 41.26], [-9.71, -6.09, 38.42], [-11.11, -7.78, 35.59], [-9.61, -6.12, 32.78], [-11.05, -7.56, 29.93], [-0.99, -1.03, 41.26], [-4.19, -10.58, 38.42], [-1.0, -1.05, 35.59], [-4.2, -10.58, 32.99], [-0.94, -0.55, 30.38], [-11.56, -11.13, 41.26], [-10.17, -9.46, 38.42], [-11.57, -11.15, 35.59], [-10.15, -9.51, 32.87], [-11.59, -10.91, 30.21], [-7.42, -3.27, 41.26], [-6.03, -1.6, 38.42], [-7.44, -3.29, 35.59], [-6.04, -1.86, 32.72], [-7.77, -3.35, 29.82], [-4.2, -2.15, 41.26], [-2.82, -0.48, 38.42], [-4.22, -2.17, 35.59], [-2.94, -0.7, 32.86], [-4.41, -2.05, 29.68]], "largest_force_eV_per_A": 0.247}, "notes_on_the_results": {"warnings": ["The joined cell has rearranged, moving an atom of O in Te₂SO₇ by 1.5 Å, and another search could end elsewhere."]}, "run_times": ["structure search with the learned potential PET-MAD and D3 (210 atoms): 1,054 s on 16 vCPUs (AMD EPYC).", "r²SCAN+rVV10 potentials and edges of a bulk crystal in our DFT code (20 atoms): 8 s on 16 vCPUs (AMD EPYC).", "HSE06 band edges of a bulk crystal in our DFT code (20 atoms): 12 s on 16 vCPUs (Intel Xeon).", "r²SCAN+rVV10 relaxation of a slab in our DFT code, 3 runs (50 to 210 atoms): 28 to 1,728 s each on 16 vCPUs (AMD EPYC).", "r²SCAN+rVV10 single point of a slab in our DFT code (210 atoms): 537 s on 60 vCPUs (Intel Xeon).", "r²SCAN+rVV10 single point of a slab in our DFT code, 2 runs (50 to 160 atoms): 49 to 291 s each on 16 vCPUs (AMD EPYC)."]}